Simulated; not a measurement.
{"reaction": "HfCp2Cl2 + Si(OH)2(OSiH3)2 → Hf(OSi(OH)(OSiH3)2)Cp2Cl + HCl", "site": "Si(OH)2(OSiH3)2 stands for a geminal silanol. The surface is silica.", "what": "Exchange. It breaks Hf–Cl and H–O, and makes Hf–O and H–Cl.", "abbreviations": {"Cp": "cyclopentadienyl, C5H5"}, "about": "In area-selective deposition, unwanted growth often starts at a few sites or flaws of the surface that should stay bare. This is one first reaction at such a site, of a precursor, a fragment of one, an inhibitor, a co-reactant or a by-product. The second reactant is a small molecule that stands for one site of a surface, and its other groups only cap the bonds that would go on into the solid. It's free in the gas, so it lacks the solid's stiffness, crowding and neighbouring sites, and a cap that bends round and binds can set a value or a trend. Each molecule is taken as a monomer, though some dimerise, as many of Al's do. The entropies and rates are those of two free molecules, so they don't give a chance of sticking to a surface. The reaction was listed by rule, so the same pair may react faster in another way, and its molecules may never have been made. A complex may be held by a cap, and needn't be the lowest. Formulas show which atoms were joined at the start, and no multiple bonds.", "method": {"program": "PySCF 2.15.1, in Gaussian basis sets with density fitting. Elements beyond Kr have scalar-relativistic core potentials, and lighter ones no relativity.", "search": "The learned potential OrbMol-v2 searched each molecule's shapes, conformers and spins. It sought the path from random guesses with the bonds half made, and by drawing the free molecules together, and followed each saddle down on both sides. Isomers of one complex are taken to interconvert freely.", "structures": "The lowest few forms of each molecule and the lowest path's saddles were relaxed in ωB97X-D3(BJ), in def2-TZVP with def2-SVP on C and H. So were that path's intermediates, and the reactants' complex and the deepest one where the potential binds them by over 34 kJ/mol, in one whole spin. That functional also gave the harmonic vibrations (by finite differences), the dipoles, the Mayer bond orders and the Hirshfeld charges, whose free atoms are spherical, spin-restricted Hartree–Fock ones.", "energies": "Single points on those structures in def2-TZVPD, with no counterpoise correction. ωB97M-V is the main method, and each molecule has the spin that is lowest in it. Open shells are unrestricted, and so is a singlet saddle, pair's complex or molecule with a partly filled d shell, where ωB97X-D3(BJ) finds that lower. Those states were tested for stability only in that functional, from which the others start. The d⁰ molecules of Cr, Ru and Os were tested too, unless a doubt says otherwise, but are taken as open shells only where all four functionals prefer that by 8 kJ/mol or more, since exact exchange favours it. Other singlet molecules are restricted and untested. r²SCAN has no exact exchange, and usually puts barriers too low. Spin–orbit coupling is left out, but for the levels of free O, OH and halogen atoms, which are from separate first-order PBE0 runs in our DFT code.", "thermal_terms": "Ideal gases at 1 bar, of rigid rotors with unscaled harmonic vibrations, each in one conformer. The entropy of modes under about 100 cm⁻¹ is damped by Grimme's formula. All the methods share these terms.", "rates": "Transition-state theory from the free reactants over each saddle, with Eckart's tunnelling. That is in series with their meeting, as hard spheres 5 Å across, and with the products' parting, by detailed balance with such a meeting (or for a single product, with its falling apart at kT/h). They're forward rates, in the limit of high pressure, with any complex in a steady state. An error of 10 kJ/mol changes one eightfold at 300 °C. The shared entropies' error can be tenfold too, and isn't in the spread."}, "known_errors": ["Against measurements on small molecules, ωB97M-V missed three of our five marks. Its reaction enthalpies are off by 7 kJ/mol on average (8%) in 27 cases with no transition metal, which passed, and by 20 (24%) in 14 with one, which missed. Its 16 rates of abstraction are off threefold on average, which passed. Its 12 other rates are off twentyfold, and their changes between like cases by 106%, which missed. The worst are its only two of transition metals: Ti(NMe2)4 with NH3 is ten million times too slow, for no known reason, and Fe(CO)4 with H2, which changes spin, 20,000 times too fast. Its 20 activation energies are off by 7 kJ/mol (42%), which missed. In that order CCSD(T), which lacks that Ti case, is off by 6%, 16%, elevenfold, eightfold and 21%. Four more cases have no calculated rate. Nearly all the rates are of silanes and germanes, and none is of Mo, W, Ru, Rh or Ir, nor of an exchange between centres, a silylation, an addition to an oxo or a transfer of O.", "In 47 random cases with a rate, most of them small, a separate search from other random starts gave one over ten times higher in 1 (2%), by 300,000 times, and over ten times lower in 2.", "DFT refines only the potential's lowest saddle for a stage, unless that fails. ", "No site's model was checked against a measurement on a surface. So a small difference between two sites may be chance."], "molecules": {"HfCp2Cl2": {"spin": "singlet", "reacting_bonds": ["Hf–Cl 2.41 Å, order 1.03"], "charges_e": ["Hf +0.51"], "dipole_D": 4.73, "symmetry_number": 2}, "Si(OH)2(OSiH3)2": {"spin": "singlet", "reacting_bonds": ["H–O 0.96 Å, order 0.93"], "dipole_D": 1.16, "symmetry_number": 1}, "Hf(OSi(OH)(OSiH3)2)Cp2Cl": {"spin": "singlet", "reacting_bonds": ["Hf–O 1.98 Å, order 0.92"], "charges_e": ["Hf +0.59"], "dipole_D": 5.17, "symmetry_number": 1}, "HCl": {"spin": "singlet", "reacting_bonds": ["H–Cl 1.28 Å, order 0.99"], "dipole_D": 1.26, "symmetry_number": 1}}, "reaction_enthalpy_at_298_K_kJ_mol": {"ωB97M-V": -6.4, "PW6B95-D3(BJ)": -4.1, "PBE0-D3(BJ)": -0.9, "r²SCAN-D4": -3.5, "range": "5.5 kJ/mol, of values near zero", "signs": "too near zero to tell"}, "of_which_zero_point_kJ_mol": -8.9, "reaction_entropy_at_298_K_J_mol_K": -60.4, "ωB97M-V_reaction_free_energy_at_1_bar_kJ_mol": {"100 °C": 16.9, "200 °C": 23.9, "300 °C": 31.0, "400 °C": 38.1}, "paths": [{"whole_spin": "singlet", "tries": 224, "path": "The lowest found. A lower one may exist.", "stages": [{"imaginary_mode_cm-1": "107i", "enthalpy_over_the_free_reactants_at_298_K_kJ_mol": {"ωB97M-V": -14.8, "PW6B95-D3(BJ)": -16.7, "PBE0-D3(BJ)": -15.8, "r²SCAN-D4": -14.8, "range": "1.9 kJ/mol, 12% of their mean size", "signs": "agree"}, "of_which_zero_point_kJ_mol": -1.5, "entropy_at_298_K_J_mol_K": -233.7, "parting": ["Hf–Cl 3.35 Å, order 0.38", "H–O 1.12 Å, order 0.51"], "forming": ["Hf–O 2.13 Å, order 0.57", "H–Cl 1.64 Å, order 0.44"], "charge_on_the_first_reactants_atoms_e": 0.06, "structure_Å": "Hf 0.00 0.00 0.00; C -1.22 -0.48 2.14; H -1.69 0.35 2.67; C 0.11 -0.93 2.31; H 0.83 -0.53 3.02; C 0.34 -2.00 1.39; H 1.26 -2.56 1.26; C -0.88 -2.23 0.69; H -1.01 -2.96 -0.10; C -1.83 -1.28 1.13; H -2.84 -1.17 0.75; C 1.41 1.84 -0.93; H 0.90 2.63 -1.49; C 1.92 0.64 -1.45; H 1.87 0.31 -2.49; C 2.44 -0.12 -0.37; H 2.89 -1.11 -0.46; C 2.28 0.64 0.81; H 2.61 0.34 1.81; C 1.62 1.84 0.48; H 1.31 2.62 1.17; Cl -1.58 1.87 0.11; Cl 0.84 -2.47 -2.10; O -0.92 -0.42 -1.87; H -0.29 -1.29 -2.18; Si -2.38 -0.17 -2.62; O -3.57 -0.06 -1.52; H -3.49 0.68 -0.91; O -2.66 -1.44 -3.56; Si -2.84 -3.07 -3.38; H -4.23 -3.43 -3.77; H -2.62 -3.44 -1.96; H -1.88 -3.77 -4.26; O -2.27 1.18 -3.50; Si -1.15 2.29 -3.96; H 0.20 1.68 -4.00; H -1.14 3.42 -3.00; H -1.51 2.78 -5.31"}], "lowest_complexes_found": [{"what": "the reactants' complex", "enthalpy_over_the_free_reactants_at_298_K_kJ_mol": {"ωB97M-V": -42.8, "PW6B95-D3(BJ)": -43.4, "PBE0-D3(BJ)": -43.0, "r²SCAN-D4": -38.7, "range": "4.7 kJ/mol, 11% of their mean size", "signs": "agree"}, "entropy_at_298_K_J_mol_K": -199.8, "parting": ["Hf–Cl 2.45 Å, order 0.88", "H–O 0.97 Å, order 0.88"], "forming": ["Hf–O 4.27 Å, order 0.00", "H–Cl 2.23 Å, order 0.10"], "charge_on_the_first_reactants_atoms_e": 0.08}]}], "rates": {"°C": [100, 200, 300, 400], "log10_rate_constant_cm3_per_molecule_and_s": {"ωB97M-V": [-16.6, -17.0, -17.1, -17.3], "PW6B95-D3(BJ)": [-16.4, -16.7, -17.0, -17.1], "PBE0-D3(BJ)": [-16.5, -16.8, -17.1, -17.2], "r²SCAN-D4": [-16.6, -17.0, -17.1, -17.3], "range": [0.2, 0.3, 0.1, 0.2]}, "ωB97M-V_log10_chance_per_collision": [-6.9, -7.3, -7.6, -7.7], "ωB97M-V_limited_at_300_°C_by": "a saddle", "ωB97M-V_tunnelling_factor_at_the_highest_saddle": [1.0, 1.0, 1.0, 1.0]}, "doubts": ["Some of these results are doubtful; see the notes after them."], "notes_on_the_results": {"doubts": ["Its highest saddle lies below the free reactants in electronic energy, where transition-state theory overstates the rate. No barrier was sought on the way into the complex before it."]}, "run_times": ["search over shapes, conformers and spins, with the learned potential OrbMol-v2, 3 runs (2 to 23 atoms): 10 to 182 s each on 4 vCPUs (AMD EPYC).", "ωB97X-D3(BJ) relaxations and vibrations, and single points in four functionals, in PySCF (23 atoms): 2,091 s on 16 vCPUs (AMD EPYC).", "ωB97X-D3(BJ) relaxations and vibrations, and single points in four functionals, in PySCF (15 atoms): 1,181 s on 8 vCPUs (AMD EPYC).", "search over shapes, conformers and spins, with the learned potential OrbMol-v2 (36 atoms): 514 s on 16 vCPUs (AMD EPYC).", "ωB97X-D3(BJ) relaxations and vibrations, and single points in four functionals, in PySCF (36 atoms): 8,787 s on 32 vCPUs (AMD EPYC).", "ωB97X-D3(BJ) relaxations and vibrations, and single points in four functionals, in PySCF (2 atoms): 8 s on 4 vCPUs (AMD EPYC).", "search for a reaction's path, with the learned potential OrbMol-v2, 2 runs (38 atoms): 2,439 to 2,652 s each on 16 vCPUs (AMD EPYC).", "ωB97X-D3(BJ) saddle search and vibrations, and single points in four functionals, in PySCF (38 atoms): 12,500 s on 32 vCPUs (Intel Xeon).", "ωB97X-D3(BJ) relaxation of a complex, its vibrations, and single points in four functionals, in PySCF (38 atoms): 21,002 s on 32 vCPUs (AMD EPYC)."]}